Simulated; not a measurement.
{"title": "Ordered monolayers of R–Si(OH)₃ (R = butyl) on α-quartz SiO₂(10-10) with 7.6 vicinal silanols per nm²", "method": "Plane-wave PAW DFT in VASP 6.6.1, at 0 K with no vibrations. rev-vdW-DF2 relaxed the structures, and r²SCAN+rVV10, optB88-vdW and BEEF-vdW are single points on those. The three vdW-DFs use VASP's recommended PAW datasets at 500 eV, and r²SCAN+rVV10 harder ones at 600 eV. The single points have real-space projectors, a dipole correction and on a metal a finer mesh of k-points than the relaxations. Smearing is Gaussian, of 0.15 eV on a metal and otherwise 0.03, and energies are extrapolated to none. At each density, rigid molecules with extended chains were packed from random starts, the learned potential PET-MAD-S with D3 relaxed and varied the best of those, and DFT relaxed the lowest few. The free molecule is the lowest of up to four conformers, with its chain extended. Where a layer seemed to lie too high it had a further start, which was built from a like layer with another tail or on a like face, or came from a longer search on the potential.", "known_errors": "This kind of calculation missed our marks against measured monolayers, each of which was compared at its measured density, or else at the one with the lowest energy per molecule. For 33 layers the change of work function was off by 0.5 to 0.6 eV (69 to 87%, by the functional), mostly too negative, which is about as poor as guessing one value. Only 8 of those were measured from a clean face, and there rev-vdW-DF2 was off by 0.4 eV (56%). The tilts of 22 were off by 23° (109%), mostly too large. The thicknesses of 13 were off by 18%, and the densities of 18 by 19%, both mostly too small. The energies are unchecked. A second, harder search of 55 random layers found a packing over 0.1 eV lower for 3 of them, by up to 0.3 eV (16%). It moved their changes of work function, which depend strongly on the packing, by about 0.14 eV (12%) on average, and by up to 1.6 eV. Finer k-points moved 16 layers' energies by at most 0.02 eV (0.3% on average). The layer is a perfect crystal with at most three molecules in its cell, on a flat face. So small a cell can space the heads unevenly, which overstates a layer's crowding. A real layer has disordered chains, domains and pinholes, and may rebuild the face, as thiolates do on Cu, Ag and Au by binding adatoms. The search started from the stated form of the head, with acidic protons free to move, so another form may be lower. No barrier to forming the layer, or to its falling apart, was calculated. The energies leave out the entropy that a gas loses on binding, and any solvent, so they don't by themselves say which density forms. Its silanols aren't condensed with each other, as a real silane layer's partly are.", "face": {"name": "α-quartz SiO₂(10-10) with 7.6 vicinal silanols per nm²", "made": "The slab was cut from the bulk crystal, with six planes of Si. Its lowest layers are held at the bulk's places, and their cut bonds are capped with OH. Its top was annealed with the learned potential PET-MAD-S 1.6, and r²SCAN+rVV10 then chose among several forms. It keeps the lattice constants of r²SCAN+rVV10, and was relaxed again in each layer's own cell."}, "molecule": {"formula": "C₄H₁₂O₃Si", "smiles": "O[Si](O)(O)CCCC", "R": "butyl"}, "equation": "O–H* + R–Si(OH)₃ → O–Si(OH)₂R* + H₂O", "notation": "* marks what is on the face, and a negative energy is downhill from the clean face and the gas. A tilt is from the face's normal, and the thickness runs from the clean face's highest atom to each molecule's highest, both other than H, and is averaged over the cell's molecules. The change of work function is that of the vacuum level over the face, against that under the slab. It leaves out band bending.", "layers": [{"molecules_per_nm²": 3.82, "area_per_molecule_Å²": 26.2, "molecules_in_the_cell": 1, "k_points": "4×3", "energy_of_the_equation_per_molecule_eV": {"rev-vdW-DF2": -0.85, "r²SCAN+rVV10": -0.9, "optB88-vdW": -1.09, "BEEF-vdW": -0.57}, "energy_per_area_in_rev-vdW-DF2_eV_per_nm²": -3.2, "change_of_work_function_eV": {"rev-vdW-DF2": -0.31, "r²SCAN+rVV10": -0.29, "optB88-vdW": -0.31, "BEEF-vdW": -0.31}, "tilt_of_each_tail_degrees": [49], "thickness_Å": 5.4, "gauche_bonds_within_the_cell's_tails": 0, "each_molecule's_bonds_to_the_face_Å": ["Si–O 1.71"], "packings_relaxed_with_the_potential": 80, "DFT's_other_packings_above_it_eV_per_molecule": [0.09, 0.13, 0.24]}], "structure_of_one_layer": {"molecules_per_nm²": 3.82, "cell_Å": [[4.261, -2.353, 0.0], [2.599, 4.706, 0.0], [0.0, 0.0, 36.0]], "atoms_Å": ["Si 2.84 0.48 2.17 held", "O 4.24 1.07 2.73 held", "O 1.74 0.40 3.33 held", "O 2.33 3.49 3.90 held", "Si 5.00 1.33 4.12 held", "Si 1.14 -0.63 4.43 held", "O 4.76 2.84 4.66", "O 4.45 0.28 5.24", "O 0.93 0.15 5.84", "Si 5.00 -0.70 6.42", "O 2.18 2.19 6.95", "O 3.91 -0.73 7.63", "O 4.56 2.25 8.10", "Si 2.97 2.47 8.35", "Si 5.94 2.87 8.69", "O 2.74 4.00 8.84", "O 2.27 1.44 1.00 held", "H 1.33 1.63 1.06 held", "O 3.29 -0.99 1.61 held", "H 5.25 3.17 1.15 held", "O 2.42 1.50 9.55", "O 3.09 -1.06 10.11", "H 2.72 0.55 9.68", "Si -0.50 1.11 11.67", "O 0.89 2.00 11.63", "O -0.13 -0.48 11.82", "C -1.52 1.73 13.08", "C -2.39 0.65 13.75", "C -3.19 1.19 14.94", "C -4.19 0.18 15.49", "H 1.49 1.83 10.85", "H -0.83 -1.17 11.90", "H -2.13 2.59 12.79", "H -0.77 2.11 13.81", "H -3.09 0.23 13.01", "H -1.75 -0.19 14.09", "H -2.49 1.50 15.73", "H -3.72 2.11 14.62", "H -3.68 -0.74 15.83", "H -4.91 -0.12 14.71", "H -4.75 0.58 16.34"]}, "run_times": ["rev-vdW-DF2 relaxation of a molecule in VASP, with the learned potential PET-MAD-S choosing the steps, 2 runs (20 atoms): 282 to 337 s each on 32 vCPUs (AMD EPYC).", "single points of a molecule in VASP, in rev-vdW-DF2, optB88-vdW, BEEF-vdW (20 atoms): 287 s on 32 vCPUs (AMD EPYC).", "single points of a molecule in VASP, in r²SCAN+rVV10 (20 atoms): 212 s on 32 vCPUs (Intel Xeon).", "rev-vdW-DF2 relaxation of a molecule in VASP, with the learned potential PET-MAD-S choosing the steps (3 atoms): 206 s on 8 vCPUs (AMD EPYC).", "single points of a molecule in VASP, in rev-vdW-DF2, optB88-vdW, BEEF-vdW (3 atoms): 410 s on 8 vCPUs (AMD EPYC).", "single points of a molecule in VASP, in r²SCAN+rVV10 (3 atoms): 295 s on 8 vCPUs (AMD EPYC).", "search over packings with the learned potential PET-MAD-S and D3 (41 atoms): 335 s on 16 vCPUs (AMD EPYC).", "rev-vdW-DF2 relaxation in VASP, with the learned potential PET-MAD-S choosing the steps, 6 runs (24 to 41 atoms): 238 to 832 s each on 16 vCPUs (AMD EPYC, Intel Xeon).", "single points in VASP, in rev-vdW-DF2, optB88-vdW, BEEF-vdW, 2 runs (24 to 41 atoms): 332 to 387 s each on 16 vCPUs (AMD EPYC).", "single points in VASP, in r²SCAN+rVV10, 2 runs (24 to 41 atoms): 204 to 259 s each on 32 vCPUs (AMD EPYC, Intel Xeon).", "single points in VASP, in rev-vdW-DF2, with spin (41 atoms): 219 s on 16 vCPUs (Intel Xeon)."]}